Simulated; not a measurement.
{"property": "cleavage with guests", "host": "Ir", "host_structure": "fcc", "plane": "(1 0 0)", "guest": "H between sites", "coverage": "6.77 per nm², which is 1 in 2 of the plane's own cells", "series": ["The cleavage of fcc Ir on (1 0 0), with guests between sites, 1 in 2 cells", "The cleavage of fcc Ir on (1 0 0), with H between sites"], "definition": "The guests lie in an ordered sheet at the cut. The work of separation is the energy to part the crystal at a cut, per unit area, and so is the sum of the two new faces' energies. The rigid one moves the two sides apart with no atom relaxed, and the traction is its slope with the opening. The relaxed work's change for each guest is the guest's energy on the new face less that in the crystal, which is the segregation energy in Rice and Wang's theory of embrittlement. A negative one weakens the crystal. The number of guests is fixed, as in a fast fracture, and every cell is neutral. The relaxed work takes them from their lowest form in the crystal to their lowest on a face, and the rigid one parts the crystal as it has relaxed around them. The rigid values are those of one cut. The cut one layer further along, or one that leaves the guests on the other half, can be weaker. Other defects of the same atoms in the crystal, such as a guest on a host atom's site, with that atom pushed out, weren't searched, and may be lower. The z axis is the plane's normal, so a slab's upper face is (1 0 0).", "method": "r²SCAN in VASP 6.6.1 (a patched build), on 16 sites that are 15.4 Å thick, in a cell of 3.84 × 3.84 Å, with about 12.5 Å of vacuum once they're apart. The learned potential PET-MAD ranked the plane's cuts, of which r²SCAN's lowest was taken, and searched the clean faces for a reconstruction in this cell. It then relaxed the guest from a grid over the faces and from just under them, and from the crystal's empty spheres near the cut, in 122 relaxations. r²SCAN relaxed the lowest forms, and every value and structure here is DFT's. In the crystal the plane's lattice and the cell's lean were held, and its height relaxed on the coarser mesh, so the traction at no opening isn't quite zero. The guest was given no moment of its own in its relaxations. In the guest's relaxations, the host's own atoms were given moments only on a face whose clean form has some. Proposed forms in which a layer peels off, or a whole dense plane of a clean face slides onto other sites, were left out, since in a metastable crystal they begin another phase. The slab's middle, with 4 of its atoms, was held as in the crystal. The rest was relaxed on 49 k-points, and the energy is on 144 k-points, with Methfessel–Paxton smearing of 0.16 eV and, where its faces differ, a dipole correction. A relaxation had that only if the slab has a gap and its two vacuum levels differ by over 1 eV. The closed cell has the same points in the plane, and its cut was opened by lengthening its third vector, with fewer points along that as it opens, which can move the curve's tail by up to 3% of the work. All values are from plane waves to 600 eV and the PAW datasets Ir_sv_GW and H_GW. Stresses were corrected for the basis's Pulay stress. Moments, parallel on each face, were tried on any d elements among the atoms that lose bonds. A magnetic state is given if it's over 4 meV lower, so where moments are just setting in, a traction can be too high by a few per cent of the peak. PBEsol, RPBE and r²SCAN+rVV10 repeated the key energies, and the traction at r²SCAN's peak, as single points on its structures, strained to their own lattices, but for r²SCAN+rVV10, which is on r²SCAN's. The other functionals had the starting moments of r²SCAN's magnetic states, and tried no others. Bader's charges are from critic2. Neighbours are listed out to 3.32 Å, or to 1.22 times the nearest one's distance if that is more, and gaps are those on the k-mesh. There is no spin–orbit coupling, zero-point motion or temperature.", "known_errors": "On the cases calculated so far, the main method passed its check against published measurements, most of them taken from abstracts or at second hand: against hydrogen's measured heats of adsorption on metals, less those of solution, the sign was right in 16 of 16. The size was off by 27% (0.19 eV) at the median of 16, and typically 1.3 times the measured one, and the order was right in 96% of the pairs whose measurements differ by over 30%. In a few tests, a finer k-mesh, a thicker slab or single points in a second code, our DFT code, moved a guest's change in the relaxed work by about 0.01 eV, or under 1% of its cell's work. A harder search of 9 random cases moved none by over 0.01 eV. Those forms are included, but a face, or a guest on a site, may have a lower one too. The changes in the rigid work and the traction depend far more on the guest's form, and on how it lies to the cut: with N in AlN, two equally low forms give the first as 0.0 and −1.0 eV. ", "change_in_the_relaxed_work_eV_per_guest": {"r2SCAN": -1.98, "PBEsol": -1.82, "RPBE": -1.79, "r2SCAN+rVV10": -1.98}, "agreement_on_that_change": "The methods agree on the sign. They span 0.19 eV, or 10% of their mean size.", "change_in_the_relaxed_work_percent": {"r2SCAN": -33.6, "PBEsol": -29.7, "RPBE": -35.4, "r2SCAN+rVV10": -29.6}, "change_in_the_rigid_work_eV_per_guest": {"r2SCAN": -1.09, "PBEsol": -1.04, "RPBE": -0.99, "r2SCAN+rVV10": -1.1}, "change_in_the_peak_traction_percent": {"r2SCAN": -18.4, "PBEsol": -16.6, "RPBE": -18.0, "r2SCAN+rVV10": -17.4}, "agreement_on_the_traction's_change": "The methods agree on the sign. They span 1.8 percentage points, or 10% of their mean size.", "relaxed_work_of_separation_J_per_m2": {"with_guests": {"r2SCAN": 4.25, "PBEsol": 4.7, "RPBE": 3.46, "r2SCAN+rVV10": 5.1}, "clean": {"r2SCAN": 6.39, "PBEsol": 6.69, "RPBE": 5.35, "r2SCAN+rVV10": 7.25}}, "peak_traction_GPa": {"with_guests": {"r2SCAN": 39.6, "PBEsol": 41.6, "RPBE": 34.6, "r2SCAN+rVV10": 42.2}, "clean": {"r2SCAN": 48.6, "PBEsol": 49.9, "RPBE": 42.2, "r2SCAN+rVV10": 51.1}}, "cut": {"bonds_broken_in_the_cell": "8 Ir–Ir of 2.72 Å", "outermost_atoms": "2 Ir on both faces", "gap_between_its_atomic_planes_ang": 1.92}, "perfect_crystal_r2SCAN": {"space_group": "Fm-3m (225)", "conventional_cell_to_which_the_indices_refer": {"a_ang": 3.843}, "atoms": [{"element": "Ir", "neighbours_ang": "12 Ir at 2.718", "bader_charge_e": 0.0}]}, "guest_in_the_crystal_r2SCAN": {"distance_from_the_cut's_middle_ang": 0.98, "neighbours_ang": "1 Ir at 1.898, 2 Ir at 1.922, 1 Ir at 1.945, 1 Ir at 1.990, 1 Ir at 2.020", "bader_charge_e": -0.01, "expansion_along_the_normal_ang": 0.1, "starts_on_the_coarser_mesh": [{"start": "one of the search's", "ended": "as the one given"}, {"start": "one of the search's", "energy_eV": 0.04, "distance_from_the_cut's_middle_ang": 0.0, "neighbours_ang": "4 Ir at 1.766, 8 Ir at 3.191, 4 Ir at 3.255"}, {"start": "a shake of the best", "energy_eV": 0.0}], "structure": {"cell_ang": [[2.718, -2.718, 0.0], [2.718, 2.718, 0.0], [0.0, 0.0, 15.478]], "atoms_ang": ["Ir 1.344 1.370 1.032", "Ir 2.703 2.729 2.946", "Ir 4.062 4.088 4.875", "Ir 5.421 5.446 6.795", "Ir 6.780 6.805 8.714", "Ir 8.139 8.164 10.644", "Ir 9.498 9.523 12.557", "Ir 10.859 10.879 14.532", "Ir 4.061 1.371 1.061", "Ir 5.421 2.729 2.946", "Ir 6.780 4.088 4.874", "Ir 8.139 5.446 6.795", "Ir 9.498 6.805 8.716", "Ir 10.856 8.164 10.644", "Ir 12.215 9.524 12.530", "Ir 13.573 10.883 14.532", "H 1.363 4.068 14.549"]}}, "guest_on_a_face_r2SCAN": {"face": "upper", "height_over_the_host's_outermost_atom_ang": 1.15, "neighbours_ang": "2 Ir at 1.781, 4 Ir at 3.247, 2 Ir at 3.277", "bader_charge_e": -0.14, "work_function_eV": {"upper_face": 5.62, "lower_face": 5.64}, "starts_on_the_coarser_mesh": [{"start": "one of the search's", "ended": "as the one given"}, {"start": "a shake of the best", "energy_eV": 0.0}], "structure": {"cell_ang": [[2.718, -2.718, 0.0], [2.718, 2.718, 0.0], [0.0, 0.0, 26.0]], "atoms_ang": ["Ir 1.359 1.360 6.338", "Ir 2.718 2.718 8.153", "Ir 4.077 4.075 10.094", "Ir 5.436 5.435 12.015", "Ir 6.795 6.794 13.937", "Ir 8.144 8.153 15.854", "Ir 9.513 9.503 17.794", "Ir 10.869 10.871 19.631", "Ir 4.077 1.357 6.338", "Ir 5.436 2.718 8.153", "Ir 6.795 4.077 10.094", "Ir 8.154 5.435 12.015", "Ir 9.513 6.794 13.937", "Ir 10.881 8.153 15.854", "Ir 12.230 9.520 17.794", "Ir 13.592 10.871 19.631", "H 1.359 0.000 20.779"]}}, "clean_slab_r2SCAN": {"work_function_eV": 5.64, "largest_move_from_the_crystal's_sites_ang": 0.09}, "rigid_opening_with_guests_r2SCAN": {"columns": ["opening_ang", "energy_J_per_m2", "traction_GPa"], "rows": ["0 | 0.0 | 0.02", "0.25 | 0.481 | 33.5", "0.45 | 1.234 | 39.6", "0.65 | 2.012 | 37.8", "0.9 | 2.888 | 32.1", "1.4 | 4.161 | 18.9", "2.2 | 5.094 | 6.24", "apart | 5.507 | –"]}, "rigid_opening_clean_r2SCAN": {"columns": ["opening_ang", "energy_J_per_m2", "traction_GPa"], "rows": ["0 | 0.0 | 0.05", "0.25 | 0.565 | 38.6", "0.45 | 1.455 | 48.1", "0.51 | 1.746 | 48.6", "0.65 | 2.42 | 46.9", "0.9 | 3.504 | 39.5", "1.4 | 5.065 | 23.2", "2.2 | 6.202 | 7.52", "apart | 6.689 | –"]}, "run_times": ["r²SCAN relaxation of the crystal, in VASP (1 atoms): 229 s on 16 vCPUs (AMD EPYC).", "a search of cuts and their faces on the learned potential PET-MAD (8 atoms): 93 s on 16 vCPUs (AMD EPYC).", "r²SCAN relaxation of a slab, in VASP, 3 runs (8 to 17 atoms): 198 to 707 s each on 16 vCPUs (AMD EPYC, Intel Xeon).", "r²SCAN trial of moments, in VASP, 2 runs (8 to 16 atoms): 336 to 651 s each on 16 vCPUs (AMD EPYC).", "r²SCAN relaxation of a slab, from a shake, in VASP, 3 runs (8 to 17 atoms): 825 to 2,127 s each on 16 vCPUs (AMD EPYC).", "a search of faces in a wider cell on the learned potential PET-MAD (16 atoms): 90 s on 16 vCPUs (AMD EPYC).", "a search of a guest's sites on the learned potential PET-MAD (16 atoms): 43 s on 16 vCPUs (AMD EPYC).", "r²SCAN single point of the closed cell, in VASP, 3 runs (16 to 17 atoms): 180 to 1,242 s each on 16 vCPUs (AMD EPYC).", "r²SCAN single point of a slab, in VASP, 4 runs (16 to 17 atoms): 792 to 5,349 s each on 16 vCPUs (AMD EPYC, Intel Xeon).", "r²SCAN single point of a partly opened cut, in VASP, 13 runs (16 to 17 atoms): 370 to 1,562 s each on 16 vCPUs (AMD EPYC, Intel Xeon).", "PBEsol relaxation of the crystal, in VASP (1 atoms): 30 s on 16 vCPUs (AMD EPYC).", "PBEsol single point of the closed cell, in VASP, 2 runs (16 to 17 atoms): 187 to 407 s each on 16 vCPUs (AMD EPYC, Intel Xeon).", "PBEsol single point of a slab, in VASP, 4 runs (16 to 17 atoms): 243 to 535 s each on 16 vCPUs (AMD EPYC, Intel Xeon).", "PBEsol single point of a partly opened cut, in VASP, 2 runs (16 to 17 atoms): 191 to 545 s each on 16 vCPUs (AMD EPYC, Intel Xeon).", "RPBE relaxation of the crystal, in VASP (1 atoms): 33 s on 16 vCPUs (AMD EPYC).", "RPBE single point of the closed cell, in VASP, 2 runs (16 to 17 atoms): 232 to 799 s each on 16 vCPUs (AMD EPYC).", "RPBE single point of a slab, in VASP, 4 runs (16 to 17 atoms): 394 to 707 s each on 16 vCPUs (AMD EPYC, Intel Xeon).", "RPBE single point of a partly opened cut, in VASP, 2 runs (16 to 17 atoms): 212 to 692 s each on 16 vCPUs (AMD EPYC, Intel Xeon).", "r²SCAN+rVV10 single point of the closed cell, in VASP, 2 runs (16 to 17 atoms): 286 to 1,136 s each on 16 vCPUs (AMD EPYC, Intel Xeon).", "r²SCAN+rVV10 single point of a slab, in VASP, 4 runs (16 to 17 atoms): 486 to 3,676 s each on 16 vCPUs (AMD EPYC, Intel Xeon).", "r²SCAN+rVV10 single point of a partly opened cut, in VASP, 2 runs (16 to 17 atoms): 582 to 695 s each on 16 vCPUs (AMD EPYC).", "a search of a guest's sites under the faces on the learned potential PET-MAD (16 atoms): 33 s on 16 vCPUs (AMD EPYC).", "a search of a guest's sites in the crystal on the learned potential PET-MAD (16 atoms): 51 s on 16 vCPUs (Intel Xeon).", "r²SCAN relaxation of the crystal with its guest, in VASP, 2 runs (17 atoms): 478 to 801 s each on 16 vCPUs (AMD EPYC).", "r²SCAN relaxation of the crystal with its guest, from a shake, in VASP (17 atoms): 1,915 s on 16 vCPUs (AMD EPYC)."]}